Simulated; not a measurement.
{"subject": "Diffusion of Ir along the coincidence interface of Rh(111) with Al-terminated α-Al2O3(0001)", "series": ["Solutes and the host's own atoms diffusing along the coincidence interface of Rh(111) with Al-terminated α-Al2O3(0001), in which the moving element changes", "Diffusion of Ir along interfaces of Rh (fcc), in which the liner or cap changes"], "method": "Plane-wave PAW r²SCAN, at a cutoff of 570 eV, with no spin–orbit coupling, zero-point energy, tunnelling or entropy. The periodic cell has 164 sites and one defect, 9.3 Å from its images. Its size is fixed, as are the atoms at its second interface, 15.2 Å away through the Rh and 9.7 Å on the other side. The perfect crystal's cell has 108 sites, and meshes that are about as dense. A learned potential proposed the defect's forms and the hops between them, some of several atoms at once, from 4.5 Å into the Rh, where heights are negative, to 1.0 Å beyond the interface. The guest wasn't tried on the sites of the Al2O3 or inside that, where it may lie lower. An optimiser of ours then relaxed on r²SCAN's forces the forms that might be lowest, and the forms and saddles of the lowest routes, aiming at 0.03 eV/Å, on 6 k-points and with a Gaussian smearing of 0.25 eV. Those runs had no spin. It passed by those of the host's hops that the potential, corrected by the case's DFT results, put about 0.3 eV or more under their route's top. Hops in which atoms pass from site to site in a ring round the cell were left out. Each relaxed hop was traced from end to end, in steps that move no atom by more than about 1 Å, so a short one may have no points but its ends and its top. No frequencies were calculated. Each energy is a single point on 33 k-points, with a search for lower electronic states, extrapolated from a smearing of 0.15 eV. There the program solves a few k-points and interpolates to the rest, and the search's trials take a coarser mesh. The other methods are such single points on r²SCAN's deciding structures, on 33 k-points, scaled to their own volume of Rh: PBEsol (510 eV, lengths × 0.9943) and RPBE (510 eV, lengths × 1.0142). Lengths, charges and moments are r²SCAN's. A route is a chain of hops that carries Ir on without end, at least partly along the named direction, and its migration barrier is its highest point over that defect's lowest form. A guest and its vacancy or extra atom travel together, within about half the cell's width, so routes on which they part are left out. Each activation energy counts from the lowest state in its own cell, so where the interface binds the mover it can have a higher one than the crystal and still carry more. An activation energy adds the cost of forming that defect from the lowest state of Ir in the same cell, with the host's atoms taken from or given to the perfect crystal.", "known_errors": "In random cases without a gap, a second search, twice as hard and on another potential, changed the easiest direction's value by 0.03 eV on average (2% of the mean value), and by over 0.1 eV in 4 of 32, and the other direction's by 0.02 eV on average (1% of the mean value), and by over 0.1 eV in 3 of 32. In tests, mostly of metals' grain boundaries, a new search in a cell of about twice the area changed the easiest direction's value by 0.15 eV on average (8% of the mean value), and by over 0.1 eV in 7 of 12, and the other direction's by 0.13 eV on average (6% of the mean value), and by over 0.1 eV in 3 of 11. One ordered boundary or interface at 0 K isn't a real one, which is more disordered and has many routes.", "lab_check": "This sort missed its lab check, of activation energies along wires' interfaces. Differences between liners or caps were off by 0.39 eV, or 128% of their measured size. Real liners and caps are often amorphous, and ours are crystals.", "clean_interface": {"method": "r²SCAN", "surface_cells_of_wire_and_partner": [3, 1], "angle_between_their_shortest_lattice_vectors_deg": 30.0, "wire_strain_percent": 0, "partner_principal_strains_percent": [-2.2, -2.2], "wire_thickness_A": 15.2, "partner_thickness_A": 9.7, "wire_atoms_in_a_full_layer": 12, "wire_atoms_added_at_the_interface": 0, "wires_outer_layers": [{"atoms": 12, "spacing_from_the_partners_first_layer_A": 1.94}], "pairs_across_the_interface": {"Rh-Al": {"shortest_A": 2.54, "within_3.16_A": {"pairs_per_nm2": 16.0, "mean_A": 2.54}}, "Rh-O": {"shortest_A": 2.33, "within_2.5_A": {"pairs_per_nm2": 16.0, "mean_A": 2.33}}}, "work_of_separation_J_m2": 1.43, "work_of_parting_one_layer_within_the_wire_J_m2": 4.7, "found_by": "learned potentials' searches over translations and the number of the wire's atoms, with the lowest forms relaxed in r²SCAN. The orientation and termination were chosen, and the interface was kept sharp.", "works_between_the_materials": "They're of this form in a slab with the oxide's far face bare, since a second interface raises them."}, "in_the_perfect_crystal": [{"defect": "Ir on a site", "searched": {"PET-MAD": {"starts": 5, "forms": 1}, "r²SCAN": {"forms": 1}}, "forms": [{"form": "A", "Ir": {"neighbours_A": {"Rh": [2.68, 2.68, 2.68, 2.68, 2.68, 2.68, 2.68, 2.68, 2.68, 2.68, 2.68, 2.68]}, "next_atom_beyond_those_A": 3.81, "Voronoi_volume_A3": 13.7, "from_the_nearest_Rh_site_A": 0.0, "Bader_charge_e": -0.15}, "over_the_lowest_form_eV": {"r²SCAN": 0.0}}], "lowest_form_over_the_lowest_state_of_Ir_here_eV": {"r²SCAN": 0.0, "PBEsol": 0.0, "RPBE": 0.0}}, {"defect": "Ir in place of Rh, with one Rh vacancy", "searched": {"PET-MAD": {"starts": 20, "forms": 5, "paths": 12}, "r²SCAN": {"forms": 5, "paths": 1}}, "forms": [{"form": "A", "Ir": {"neighbours_A": {"Rh": [2.67, 2.67, 2.67, 2.67, 2.68, 2.68, 2.68, 2.68, 2.7, 2.7, 2.7, 2.7]}, "next_atom_beyond_those_A": 3.8, "Voronoi_volume_A3": 13.7, "from_the_nearest_Rh_site_A": 0.02, "Bader_charge_e": -0.16}, "emptiest_Rh_site_before_it_was_emptied": {"neighbours_A": {"Rh": [2.69, 2.69, 2.69, 2.69, 2.69, 2.69, 2.69, 2.69, 2.69, 2.69, 2.69, 2.69]}, "next_atom_beyond_those_A": 3.8, "Voronoi_volume_A3": 13.7}, "nearest_atom_to_that_site_now_A": 2.64, "Ir_to_that_A": 3.78, "over_the_lowest_form_eV": {"r²SCAN": 0.0}}, {"form": "B", "Ir": {"neighbours_A": {"Rh": [2.68, 2.68, 2.68, 2.68, 2.68, 2.68, 2.69, 2.69, 2.69, 2.69, 2.69, 2.71]}, "next_atom_beyond_those_A": 3.8, "Voronoi_volume_A3": 13.7, "from_the_nearest_Rh_site_A": 0.01, "Bader_charge_e": -0.14}, "emptiest_Rh_site_before_it_was_emptied": {"neighbours_A": {"Rh": [2.69, 2.69, 2.69, 2.69, 2.69, 2.69, 2.69, 2.69, 2.69, 2.69, 2.69, 2.69]}, "next_atom_beyond_those_A": 3.8, "Voronoi_volume_A3": 13.7}, "nearest_atom_to_that_site_now_A": 2.64, "Ir_to_that_A": 5.36, "over_the_lowest_form_eV": {"r²SCAN": 0.03}}, {"form": "C", "Ir": {"neighbours_A": {"Rh": [2.64, 2.64, 2.64, 2.64, 2.67, 2.67, 2.69, 2.69, 2.69, 2.69, 2.7]}, "next_atom_beyond_those_A": 3.76, "Voronoi_volume_A3": 14.5, "from_the_nearest_Rh_site_A": 0.02, "Bader_charge_e": -0.14}, "emptiest_Rh_site_before_it_was_emptied": {"neighbours_A": {"Rh": [2.69, 2.69, 2.69, 2.69, 2.69, 2.69, 2.69, 2.69, 2.69, 2.69, 2.69, 2.69]}, "next_atom_beyond_those_A": 3.8, "Voronoi_volume_A3": 13.7}, "nearest_atom_to_that_site_now_A": 2.63, "Ir_to_that_A": 2.66, "over_the_lowest_form_eV": {"r²SCAN": 0.03}}, {"form": "D", "Ir": {"neighbours_A": {"Rh": [2.68, 2.68, 2.68, 2.68, 2.68, 2.68, 2.69, 2.69, 2.69, 2.69, 2.7, 2.7]}, "next_atom_beyond_those_A": 3.8, "Voronoi_volume_A3": 13.7, "from_the_nearest_Rh_site_A": 0.01, "Bader_charge_e": -0.16}, "emptiest_Rh_site_before_it_was_emptied": {"neighbours_A": {"Rh": [2.69, 2.69, 2.69, 2.69, 2.69, 2.69, 2.69, 2.69, 2.69, 2.69, 2.69, 2.69]}, "next_atom_beyond_those_A": 3.8, "Voronoi_volume_A3": 13.7}, "nearest_atom_to_that_site_now_A": 2.64, "Ir_to_that_A": 4.65, "over_the_lowest_form_eV": {"r²SCAN": 0.05}}], "lowest_form_over_the_lowest_state_of_Ir_here_eV": {"r²SCAN": 1.78, "PBEsol": 2.02, "RPBE": 1.67}, "main_hops": [{"hop": 1, "between_forms": ["C", "C"], "atoms_that_move_A": [["Ir", 2.64]], "Ir_at_the_top": {"neighbours_A": {"Rh": [2.46, 2.46, 2.46, 2.46, 2.87, 2.87, 2.87, 2.87]}, "next_atom_beyond_those_A": 3.54, "Voronoi_volume_A3": 17.1, "Bader_charge_e": -0.05}, "top_over_its_two_ends_eV": {"r²SCAN": [2.26, 2.26]}, "top_over_the_lowest_form_eV": {"r²SCAN": 2.29}}], "lowest_route_in_any_direction": {"hops_in_a_repeat": 4, "repeat_A": 2.69, "highest_hop": 1, "migration_barrier_eV": {"r²SCAN": 2.29, "PBEsol": 2.42, "RPBE": 2.12}}}, {"defect": "Ir as an interstitial, or on a site beside an interstitial Rh atom", "not_calculated": "The learned potential put this defect's forms, and any routes that it found, over 1 eV above another's."}], "at_the_interface": [{"defect": "Ir on a site", "searched": {"PET-MAD": {"starts": 20, "forms": 4}, "r²SCAN": {"forms": 3}}, "forms": [{"form": "A", "Ir": {"height_A": -3.14, "neighbours_A": {"Rh": [2.65, 2.65, 2.65, 2.68, 2.68, 2.68, 2.68, 2.68, 2.68, 2.68, 2.68, 2.68]}, "next_atom_beyond_those_A": 3.8, "Voronoi_volume_A3": 13.5, "from_the_nearest_Rh_site_A": 0.01, "moment_muB": 0.01}, "over_the_lowest_form_eV": {"r²SCAN": 0.0}}, {"form": "B", "Ir": {"height_A": -3.12, "neighbours_A": {"Rh": [2.68, 2.68, 2.68, 2.68, 2.69, 2.69, 2.69, 2.69, 2.69, 2.7, 2.7, 2.7]}, "next_atom_beyond_those_A": 3.72, "Voronoi_volume_A3": 13.8, "from_the_nearest_Rh_site_A": 0.01, "moment_muB": 0.01}, "over_the_lowest_form_eV": {"r²SCAN": 0.02}}], "lowest_form_over_the_lowest_state_of_Ir_here_eV": {"r²SCAN": 0.0, "PBEsol": 0.0, "RPBE": 0.0}}, {"defect": "Ir in place of Rh, with one Rh vacancy", "searched": {"PET-MAD": {"starts": 82, "paths": 173}, "r²SCAN": {"paths": 8, "further_tops_looked_at": 1}}, "main_hops": [{"hop": 1, "between_forms": ["one that isn't listed", "D"], "atoms_that_move_A": [["Rh", 2.64]], "Rh_at_the_top": {"height_A": -1.97, "neighbours_A": {"Rh": [2.49, 2.5, 2.52, 2.77, 2.8, 2.91, 2.92], "Ir": [2.52], "Al": [2.82]}, "next_atom_beyond_those_A": 3.5, "Voronoi_volume_A3": 16.6, "Bader_charge_e": -0.03, "moment_muB": 0.02}}, {"hop": 2, "between_forms": ["C", "D"], "atoms_that_move_A": [["Ir", 2.64]], "Ir_at_the_top": {"height_A": -2.0, "neighbours_A": {"Rh": [2.51, 2.51, 2.51, 2.51, 2.79, 2.8, 2.87, 2.89], "Al": [2.81]}, "next_atom_beyond_those_A": 3.44, "Voronoi_volume_A3": 16.6, "Bader_charge_e": -0.25, "moment_muB": 0.01}}], "lowest_route_along_[-101]": {"hops_in_a_repeat": 21, "repeat_A": {"[-101]": 4.03, "[1-21]": 2.33}, "highest_hop": 2}, "lowest_route_along_[1-21]": {"hops_in_a_repeat": 21, "repeat_A": {"[-101]": 4.03, "[1-21]": 2.33}, "highest_hop": 2}}, {"defect": "Ir as an interstitial, or on a site beside an interstitial Rh atom", "not_calculated": "The learned potential put this defect's forms, and any routes that it found, over 1 eV above another's."}], "result": {"in the perfect crystal": {"carried_in_r²SCAN_by": "Ir in place of Rh, with one Rh vacancy", "activation_energy_eV": {"r²SCAN": 4.07, "PBEsol": 4.44, "RPBE": 3.79}}, "along [-101]": {"carried_in_r²SCAN_by": "Ir in place of Rh, with one Rh vacancy", "activation_energy_eV": {"r²SCAN": 2.94, "PBEsol": 3.12, "RPBE": 2.67}}, "along [1-21]": {"carried_in_r²SCAN_by": "Ir in place of Rh, with one Rh vacancy", "activation_energy_eV": {"r²SCAN": 2.94, "PBEsol": 3.12, "RPBE": 2.67}}, "segregation_energy_eV_negative_if_bound": {"r²SCAN": -0.05, "PBEsol": -0.04, "RPBE": -0.04}, "easiest_top_over_the_lowest_state_in_the_perfect_crystal_eV": {"r²SCAN": 2.89, "PBEsol": 3.08, "RPBE": 2.63}, "with_the_segregation_energy_counted": {"about": "That difference plus the segregation energy is the change in the activation energy of the flux of Ir, while it's dilute and in equilibrium with the perfect crystal. A strongly bound one soon fills its sites, and then gains less."}, "log10_rates": {"about": "The common logarithm of (kT/h) exp(−E/kT), per second, with that activation energy as E. The prefactor is assumed, and entropies and correlation are left out, so it may be off by a few powers of ten.", "at_100_C": {"easiest direction": {"r²SCAN": -26.8, "PBEsol": -29.2, "RPBE": -23.2, "spread": 6.0}, "perfect crystal": {"r²SCAN": -42.1, "PBEsol": -47.1, "RPBE": -38.3, "spread": 8.8}}, "at_400_C": {"easiest direction": {"r²SCAN": -8.9, "PBEsol": -10.2, "RPBE": -6.8, "spread": 3.4}, "perfect crystal": {"r²SCAN": -17.3, "PBEsol": -20.1, "RPBE": -15.2, "spread": 4.9}}}}, "structures": {"of": "Ir in place of Rh, with one Rh vacancy, at the interface, relaxed in r²SCAN", "cell_A": [[8.0621, 4.6546, 0.0], [-8.0621, 4.6546, 0.0], [0.0, 0.0, 24.9]], "interface_at_z_A": 12.45, "symbols": "O O O Al O O O Al O O O Al O O O Al Rh Rh Rh Rh Rh Rh Rh Rh Rh Rh Rh Rh Al O O O Al Al O O O Al Al O O O Al Al Al O O O Al Al O O O Al Al O O O Al Al Al O O O Al Al O O O Al Al O O O Al Al Al O O O Al Al O O O Al Al O O O Al Al Rh Rh Rh Rh Rh Rh Rh Rh Rh Rh Rh Rh Rh Rh Rh Rh Rh Rh Rh Rh Rh Rh Rh Rh Rh Rh Rh Rh Rh Rh Rh Rh Rh Rh Rh Rh Rh Rh Rh Rh Rh Rh Rh Rh Rh Rh Rh Rh Rh Rh Rh Rh Rh Rh Rh Rh Rh Rh Rh Rh Rh Rh Rh Rh Rh Rh Rh Rh Rh Rh Ir", "lowest_form_A": [[1.31, 0.84, 20.36], [2.65, 3.04, 20.36], [0.08, 3.1, 20.36], [-1.34, 2.33, 20.96], [-2.72, 3.17, 20.36], [-1.38, 5.37, 20.36], [-3.95, 5.43, 20.36], [-5.37, 4.66, 20.96], [5.34, 3.17, 20.36], [6.68, 5.37, 20.36], [4.11, 5.43, 20.36], [2.69, 4.66, 20.96], [1.31, 5.5, 20.36], [2.65, 7.69, 20.36], [0.08, 7.76, 20.36], [-1.34, 6.98, 20.96], [1.34, 3.87, 23.28], [0.01, 1.55, 23.28], [2.69, 1.56, 23.28], [-2.7, 6.2, 23.28], [-4.02, 3.88, 23.28], [-1.34, 3.89, 23.28], [5.37, 6.2, 23.28], [4.04, 3.88, 23.28], [6.72, 3.89, 23.28], [1.34, 8.53, 23.28], [0.01, 6.2, 23.28], [2.69, 6.22, 23.28], [0.01, -0.0, 13.34], [1.41, 3.83, 13.77], [0.04, 1.65, 13.81], [2.58, 1.52, 13.8], [-1.38, 2.32, 14.72], [1.39, 2.32, 14.98], [-1.34, 0.91, 15.97], [-0.04, 3.19, 15.82], [-2.58, 3.05, 15.99], [0.01, 0.03, 16.9], [-1.4, 2.31, 17.39], [0.02, 1.48, 18.15], [2.78, 1.63, 18.18], [1.26, 3.93, 18.17], [1.35, 2.33, 19.25], [0.0, 0.0, 19.5], [-4.03, 2.44, 13.23], [-2.61, 6.13, 13.81], [-4.0, 4.01, 13.86], [-1.42, 3.87, 13.76], [-5.36, 4.66, 14.78], [-2.73, 4.63, 14.99], [-5.4, 3.21, 15.99], [-4.11, 5.39, 15.99], [-6.63, 5.4, 15.97], [-4.05, 2.34, 16.9], [-5.37, 4.66, 17.39], [-4.01, 3.77, 18.18], [-1.25, 3.94, 18.18], [-2.76, 6.23, 18.16], [-2.69, 4.66, 19.25], [-4.03, 2.33, 19.5], [4.03, 2.32, 13.36], [5.4, 6.15, 13.79], [4.09, 3.97, 13.82], [6.61, 3.89, 13.82], [2.72, 4.68, 14.72], [5.37, 4.67, 15.03], [2.7, 3.22, 15.97], [3.92, 5.38, 15.98], [1.31, 5.36, 15.82], [4.04, 2.32, 16.9], [2.74, 4.62, 17.39], [4.08, 3.76, 18.19], [6.81, 3.99, 18.18], [5.24, 6.23, 18.19], [5.38, 4.66, 19.27], [4.03, 2.33, 19.5], [-0.0, 4.66, 14.46], [1.43, 8.47, 13.8], [0.03, 6.29, 13.77], [2.62, 6.22, 13.78], [-1.35, 7.01, 14.74], [1.36, 7.04, 14.97], [-1.25, 5.44, 15.83], [-0.09, 7.72, 15.97], [-2.58, 7.69, 15.98], [0.0, 4.66, 17.02], [-1.34, 7.05, 17.4], [0.0, 6.11, 18.17], [2.74, 6.26, 18.16], [1.24, 8.59, 18.18], [1.35, 6.99, 19.25], [0.0, 4.66, 19.54], [-1.34, 0.78, 0.55], [-2.68, 3.09, 0.55], [-0.01, 3.09, 0.55], [-0.0, -0.01, 2.72], [-1.34, 2.31, 2.75], [1.34, 2.32, 2.72], [-2.69, 1.53, 4.94], [0.0, 1.53, 4.95], [2.69, 1.53, 4.93], [-1.35, 0.76, 7.15], [-2.69, 3.08, 7.15], [-0.01, 3.09, 7.15], [0.0, -0.02, 9.34], [1.34, 2.3, 9.32], [-2.61, 1.48, 11.47], [0.0, 1.63, 11.49], [2.63, 1.46, 11.46], [-5.38, 3.11, 0.55], [-6.71, 5.42, 0.55], [-4.04, 5.42, 0.55], [-4.03, 2.32, 2.72], [-5.38, 4.64, 2.74], [-2.69, 4.64, 2.72], [-6.72, 3.86, 4.94], [-4.03, 3.86, 4.94], [-1.35, 3.86, 4.94], [-5.38, 3.08, 7.14], [-6.72, 5.4, 7.13], [-4.03, 5.4, 7.14], [-4.03, 2.32, 9.35], [-5.35, 4.61, 9.34], [-2.72, 4.6, 9.35], [-6.6, 3.8, 11.47], [-1.4, 3.84, 11.54], [2.69, 3.11, 0.55], [1.35, 5.42, 0.55], [4.02, 5.42, 0.55], [4.03, 2.32, 2.73], [2.69, 4.64, 2.74], [5.37, 4.64, 2.72], [1.34, 3.86, 4.93], [4.03, 3.86, 4.95], [6.72, 3.86, 4.93], [2.68, 3.08, 7.14], [1.34, 5.4, 7.15], [4.02, 5.4, 7.13], [4.03, 2.29, 9.34], [2.68, 4.62, 9.33], [5.37, 4.63, 9.3], [1.36, 3.83, 11.58], [4.02, 3.94, 11.47], [6.64, 3.77, 11.49], [-1.34, 5.44, 0.55], [-2.68, 7.74, 0.55], [-0.01, 7.75, 0.55], [-0.0, 4.64, 2.72], [-1.34, 6.97, 2.74], [1.34, 6.97, 2.72], [-2.69, 6.19, 4.94], [-0.01, 6.18, 4.95], [2.68, 6.19, 4.93], [-1.34, 5.41, 7.14], [-2.69, 7.73, 7.14], [-0.0, 7.74, 7.15], [-0.01, 4.63, 9.38], [-1.34, 6.94, 9.34], [1.34, 6.96, 9.33], [-2.64, 6.09, 11.47], [0.0, 6.2, 11.57], [2.6, 6.14, 11.48], [-1.36, 2.32, 9.34]], "top_of_the_easiest_route_A": [[1.31, 0.84, 20.36], [2.65, 3.04, 20.36], [0.08, 3.1, 20.36], [-1.34, 2.33, 20.96], [-2.72, 3.17, 20.36], [-1.38, 5.37, 20.36], [-3.95, 5.43, 20.36], [-5.37, 4.66, 20.96], [5.34, 3.17, 20.36], [6.68, 5.37, 20.36], [4.11, 5.43, 20.36], [2.69, 4.66, 20.96], [1.31, 5.5, 20.36], [2.65, 7.69, 20.36], [0.08, 7.76, 20.36], [-1.34, 6.98, 20.96], [1.34, 3.87, 23.28], [0.01, 1.55, 23.28], [2.69, 1.56, 23.28], [-2.7, 6.2, 23.28], [-4.02, 3.88, 23.28], [-1.34, 3.89, 23.28], [5.37, 6.2, 23.28], [4.04, 3.88, 23.28], [6.72, 3.89, 23.28], [1.34, 8.53, 23.28], [0.01, 6.2, 23.28], [2.69, 6.22, 23.28], [0.01, 0.15, 13.22], [1.45, 3.78, 13.8], [0.05, 1.68, 13.91], [2.56, 1.51, 13.8], [-1.33, 2.32, 14.81], [1.33, 2.31, 15.06], [-1.35, 0.87, 16.01], [-0.09, 3.07, 16.0], [-2.61, 3.05, 15.97], [0.0, -0.0, 16.91], [-1.34, 2.33, 17.4], [0.02, 1.44, 18.19], [2.78, 1.62, 18.19], [1.25, 3.92, 18.19], [1.35, 2.33, 19.24], [0.0, 0.0, 19.49], [-4.0, 2.3, 13.42], [-2.6, 6.12, 13.8], [-4.01, 3.98, 13.8], [-1.47, 3.84, 13.81], [-5.39, 4.64, 14.78], [-2.69, 4.65, 15.05], [-5.37, 3.19, 15.96], [-4.12, 5.39, 15.96], [-6.62, 5.37, 16.0], [-4.03, 2.33, 16.91], [-5.38, 4.66, 17.39], [-4.02, 3.77, 18.18], [-1.26, 3.95, 18.19], [-2.79, 6.24, 18.18], [-2.69, 4.66, 19.24], [-4.03, 2.33, 19.49], [4.01, 2.31, 13.42], [5.49, 6.1, 13.8], [4.08, 3.98, 13.81], [6.66, 3.87, 13.78], [2.7, 4.65, 14.79], [5.4, 4.66, 15.04], [2.69, 3.2, 15.97], [3.95, 5.38, 15.97], [1.43, 5.37, 15.96], [4.04, 2.33, 16.91], [2.69, 4.65, 17.39], [4.06, 3.77, 18.18], [6.8, 3.94, 18.18], [5.27, 6.25, 18.19], [5.38, 4.66, 19.24], [4.03, 2.33, 19.49], [0.0, 4.62, 13.45], [1.38, 8.47, 13.78], [0.04, 6.3, 13.8], [2.58, 6.18, 13.8], [-1.33, 7.0, 14.77], [1.34, 6.98, 15.03], [-1.34, 5.53, 15.97], [-0.09, 7.71, 15.97], [-2.6, 7.7, 15.96], [0.0, 4.66, 16.92], [-1.34, 6.98, 17.38], [0.02, 6.1, 18.18], [2.77, 6.28, 18.18], [1.24, 8.57, 18.19], [1.34, 6.98, 19.24], [0.0, 4.66, 19.49], [-1.34, 0.79, 0.54], [-2.68, 3.1, 0.54], [-0.01, 3.1, 0.55], [0.0, 0.0, 2.72], [-1.34, 2.33, 2.73], [1.34, 2.33, 2.71], [-2.69, 1.55, 4.92], [0.0, 1.55, 4.93], [2.69, 1.55, 4.93], [-1.32, 0.77, 7.12], [-2.7, 3.11, 7.11], [0.0, 3.11, 7.11], [-1.36, 2.38, 9.25], [1.35, 2.38, 9.24], [-2.48, 1.46, 11.45], [2.48, 1.46, 11.46], [-5.37, 3.12, 0.55], [-6.71, 5.42, 0.54], [-4.04, 5.43, 0.54], [-4.03, 2.33, 2.73], [-5.38, 4.65, 2.73], [-2.69, 4.66, 2.71], [-6.72, 3.87, 4.93], [-4.04, 3.88, 4.93], [-1.35, 3.88, 4.92], [-5.39, 3.11, 7.15], [-6.74, 5.43, 7.12], [-4.04, 5.44, 7.14], [-4.03, 2.35, 9.32], [-5.49, 4.66, 9.33], [-2.71, 4.66, 9.3], [-6.52, 3.68, 11.6], [-4.0, 3.89, 11.5], [-1.38, 3.8, 11.47], [2.69, 3.12, 0.54], [1.35, 5.42, 0.55], [4.02, 5.43, 0.54], [4.03, 2.33, 2.73], [2.69, 4.66, 2.73], [5.38, 4.65, 2.71], [1.35, 3.88, 4.92], [4.04, 3.88, 4.93], [6.72, 3.87, 4.93], [2.7, 3.11, 7.11], [1.35, 5.43, 7.13], [4.04, 5.44, 7.14], [4.03, 2.34, 9.32], [2.71, 4.66, 9.31], [5.49, 4.66, 9.32], [1.38, 3.79, 11.48], [4.0, 3.89, 11.5], [6.53, 3.68, 11.59], [-1.34, 5.45, 0.54], [-2.68, 7.75, 0.55], [-0.01, 7.76, 0.55], [0.0, 4.66, 2.72], [-1.35, 6.98, 2.74], [1.35, 6.98, 2.72], [-2.68, 6.2, 4.93], [0.0, 6.21, 4.93], [2.69, 6.2, 4.93], [-1.34, 5.43, 7.12], [-2.66, 7.77, 7.15], [-0.0, 7.78, 7.16], [-0.0, 4.67, 9.33], [-1.33, 6.99, 9.32], [1.33, 6.99, 9.31], [-2.64, 6.06, 11.49], [0.0, 6.22, 11.49], [2.64, 6.06, 11.49], [0.0, 0.64, 10.45]]}, "run_times": ["search for forms and paths on the learned potential PET-MAD, 13 runs (107 to 164 atoms): 2 to 3,048 s each on 8 vCPUs (AMD EPYC, Intel Xeon).", "search for forms and paths on the learned potential PET-MAD, 2 runs (163 to 165 atoms): 873 to 8,244 s each on 16 vCPUs (AMD EPYC).", "force constants on the learned potential PET-MAD, from which DFT's optimiser starts, 7 runs (163 to 164 atoms): 68 to 425 s each on 8 vCPUs (AMD EPYC, Intel Xeon).", "r²SCAN relaxations of forms, paths and saddles in the DFT code, 9 runs (163 to 164 atoms): 13 to 106 s each on one H100.", "r²SCAN single point, with a search for lower electronic states, in the DFT code, 15 runs (107 to 164 atoms): 43 to 122 s each on one H100.", "PBEsol stresses of the perfect crystal, for its lattice, in the DFT code (1 atoms): 6 s on 16 vCPUs (AMD EPYC).", "PBEsol single point, with a search for lower electronic states, in the DFT code, 11 runs (107 to 164 atoms): 22 to 50 s each on one H100.", "RPBE stresses of the perfect crystal, for its lattice, in the DFT code (1 atoms): 5 s on 16 vCPUs (AMD EPYC).", "RPBE single point, with a search for lower electronic states, in the DFT code, 11 runs (107 to 164 atoms): 24 to 44 s each on one H100.", "r²SCAN single point, with a search for lower electronic states, in the DFT code, in which at least one calculation stopped for want of memory (164 atoms): 2,712 s on 16 vCPUs (AMD EPYC).", "PBEsol single point, with a search for lower electronic states, in the DFT code (164 atoms): 34 s on one H200.", "RPBE single point, with a search for lower electronic states, in the DFT code (164 atoms): 40 s on one H200.", "r²SCAN relaxations of forms, paths and saddles in the DFT code, 6 runs (107 to 108 atoms): 317 to 872 s each on 8 vCPUs (AMD EPYC 9755).", "r²SCAN single point, with a search for lower electronic states, in the DFT code (108 atoms): 765 s on 16 vCPUs (Intel Xeon)."]}